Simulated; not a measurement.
{"formula": "FrSr2Ta3O10", "space_group": "P4/mmm", "property": "band gap", "method": {"name": "HSE06, without phonons or spin–orbit coupling, but for the values that name the coupling", "program": "dft", "known_error": "In our tests on 25 oxides of early transition metals to which it gave 2 to 4 eV, HSE06 missed the measured gap, mostly an edge of absorption, by 0.4 eV on average, and was usually too wide."}, "notes": ["The change that spin–orbit coupling makes to the gap is from HSE06 made self-consistent with it.", "The remaining notes are on the crystal's structure and ground state.", "Nearly all the compounds of Fr from which the hull is built are copies of like elements' compounds, so a missing competing phase is likelier than usual."], "values": {"band_gap_eV": 3.46, "gap_type": "indirect", "valence_top_at": "A", "conduction_bottom_at": "Γ", "least_direct_gap_eV": 3.9, "least_direct_gap_at": "Γ", "band_gap_with_spin_orbit_eV": 3.42, "least_direct_gap_with_spin_orbit_eV": 3.76}, "structure": {"cell": {"a": 3.94, "c": 15.601}, "sites": [["Fr", "1a", 0, 0, 0], ["Sr", "2g", 0, 0, 0.357], ["Ta", "1d", 0.5, 0.5, 0.5], ["Ta", "2h", 0.5, 0.5, 0.2214], ["O", "2e", 0, 0.5, 0.5], ["O", "2h", 0.5, 0.5, 0.1079], ["O", "2h", 0.5, 0.5, 0.3748], ["O", "4i", 0, 0.5, 0.2474]], "relaxed_in": "r²SCAN", "starting_structure": "a guess, made by putting other elements into another crystal's structure, with its cell estimated from like compounds, by learned potentials and a fit to DFT's volumes"}, "ground_state": {"method": "r²SCAN", "program": "dft", "energy_above_hull_meV_per_atom": 0, "band_gap_eV": 2.52, "band_gap_with_spin_orbit_eV": 2.49, "magnetic_order": "none"}, "run_times": {"this_property": ["HSE06 single point with band energies (16 atoms, 36 k-points, bands at 4 k-points): 12 s on 16 vCPUs (AMD EPYC).", "HSE06 single point (16 atoms, 18 k-points): 11 s on 16 vCPUs (AMD EPYC).", "HSE06+SOC single point (16 atoms, 18 k-points): 2.5 min on 32 vCPUs (AMD EPYC).", "Together these used 88 vCPU-minutes."]}}